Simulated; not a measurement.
{"series": "Paramagnetic pairs with an interstitial F in 4H-SiC, at the charge 0", "what_changes": "its partner (a small v is a vacancy)", "about": "These values are gathered from the members' own records, and the series may have further members that aren't given here. A pair of members is compared in the methods that have both. The methods disagree on it if two put it in opposite orders, each by more than any stated margin, and it's otherwise too close to tell if one is within that margin. Signs are counted likewise. A percentage is null where the mean size is within the margin. Agreement between methods doesn't show that they're right.", "quantities": [{"quantity": "the principal hyperfine coupling of ¹³C, for the shell and along the axis where it's largest in HSE06, in MHz", "methods_and_checks": ["These are calculated by DFT in VASP, in HSE06, a dielectric-dependent PBE0, r²SCAN and PBEsol, all at HSE06's static structure, with no spin–orbit coupling. Even in the hybrids, a small isotropic part can be off by tens of per cent or more for that reason, as each record's tests on radicals show. Each cell has one k-point. For the same spin density a coupling goes as 1/S. Against measured couplings, HSE06's median error in size was 7% for nuclei other than transition-metal guests' own, which passed our check, and 39% for those, which missed it: d³ and d⁵ ions were too small, and the d⁷ and d⁸ ions of Co, Ni and Cu too large."], "members": [{"member": "Be_Si, S = 1/2", "note": "on the hexagonal site of Si", "HSE06": 197.0, "DD-PBE0": 185.0, "r²SCAN": 247.0, "PBEsol": 156.0}, {"member": "Mg_Si, S = 1/2", "note": "on the quasi-cubic site of Si", "HSE06": 174.0, "DD-PBE0": 158.0, "r²SCAN": 215.0, "PBEsol": 124.0}, {"member": "O_C, S = 1/2", "note": "on the quasi-cubic site of C", "HSE06": 35.7, "DD-PBE0": 35.7, "r²SCAN": 35.7}, {"member": "O_i, S = 1/2", "note": "never the lowest charge", "HSE06": 241.0, "DD-PBE0": 228.0, "r²SCAN": 298.0, "PBEsol": 199.0}, {"member": "S_C, S = 1/2", "note": "on the hexagonal site of C; its spin is spread widely", "HSE06": 50.1, "DD-PBE0": 48.0, "r²SCAN": 53.4, "PBEsol": 41.9}, {"member": "Si_C, S = 1/2", "note": "on the hexagonal site of C; never the lowest charge", "HSE06": 33.6, "DD-PBE0": 31.6, "r²SCAN": 38.1}, {"member": "Ti_Si, S = 1/2", "note": "on the quasi-cubic site of Si; the PAW file's error in its metal's a is large; never the lowest charge. In PBEsol this coupling differs between the one k-point and a mesh by 12% of the larger.", "HSE06": 15.1, "DD-PBE0": 19.0, "r²SCAN": 21.6, "PBEsol": 29.2}, {"member": "v_Si, S = 3/2", "note": "on the hexagonal site of Si; another state is lower", "HSE06": 79.2, "DD-PBE0": 76.0, "r²SCAN": 97.9, "PBEsol": 68.5}]}, {"quantity": "the principal hyperfine coupling of ²⁹Si, for the shell and along the axis where it's largest in HSE06, in MHz", "methods_and_checks": ["These are calculated by DFT in VASP, in HSE06, a dielectric-dependent PBE0, r²SCAN and PBEsol, all at HSE06's static structure, with no spin–orbit coupling. Even in the hybrids, a small isotropic part can be off by tens of per cent or more for that reason, as each record's tests on radicals show. Each cell has one k-point. For the same spin density a coupling goes as 1/S. Against measured couplings, HSE06's median error in size was 7% for nuclei other than transition-metal guests' own, which passed our check, and 39% for those, which missed it: d³ and d⁵ ions were too small, and the d⁷ and d⁸ ions of Co, Ni and Cu too large."], "members": [{"member": "Be_Si, S = 1/2", "note": "on the hexagonal site of Si", "HSE06": 31.2, "DD-PBE0": 28.0, "r²SCAN": 30.8, "PBEsol": 22.2}, {"member": "Mg_Si, S = 1/2", "note": "on the quasi-cubic site of Si", "HSE06": 30.4, "DD-PBE0": 26.8, "r²SCAN": 28.1, "PBEsol": 18.0}, {"member": "O_C, S = 1/2", "note": "on the quasi-cubic site of C", "HSE06": -168.0, "DD-PBE0": -156.0, "r²SCAN": -195.0, "PBEsol": -132.0}, {"member": "O_i, S = 1/2", "note": "never the lowest charge", "HSE06": -49.0, "DD-PBE0": -50.7, "r²SCAN": -52.1, "PBEsol": -54.2}, {"member": "S_C, S = 1/2", "note": "on the hexagonal site of C; its spin is spread widely", "HSE06": -83.4, "DD-PBE0": -75.9, "r²SCAN": -93.5, "PBEsol": -62.6}, {"member": "Si_C, S = 1/2", "note": "on the hexagonal site of C; never the lowest charge", "HSE06": -172.0, "DD-PBE0": -163.0, "r²SCAN": -181.0, "PBEsol": -149.0}, {"member": "Ti_Si, S = 1/2", "note": "on the quasi-cubic site of Si; the PAW file's error in its metal's a is large; never the lowest charge. In PBEsol this coupling differs between the one k-point and a mesh by 17% of the larger.", "HSE06": -19.5, "DD-PBE0": -23.4, "r²SCAN": -26.1, "PBEsol": -30.7}, {"member": "v_Si, S = 3/2", "note": "on the hexagonal site of Si; another state is lower", "HSE06": 12.1, "DD-PBE0": 11.1, "r²SCAN": 12.2, "PBEsol": 9.09}], "agreement": {"margin": 1.0, "all methods": {"on_each_member's_sign": {"agree": 8, "disagree": 0}, "on_each_pair's_order": {"agree": 26, "disagree": 1, "too_close_to_tell": 1}}, "DD-PBE0 against HSE06": {"on_each_member's_sign": {"agree": 8, "disagree": 0}, "on_each_pair's_order": {"agree": 27, "disagree": 0, "too_close_to_tell": 1}, "mean_difference": 1.89, "mean_absolute_difference_as_percent_of_the_mean_size": 7.4, "mean_absolute_difference_in_changes_between_members_as_percent_of_their_mean_size": 7.6}, "r²SCAN against HSE06": {"on_each_member's_sign": {"agree": 8, "disagree": 0}, "on_each_pair's_order": {"agree": 26, "disagree": 1, "too_close_to_tell": 1}, "mean_difference": -7.3, "mean_absolute_difference_as_percent_of_the_mean_size": 10.4, "mean_absolute_difference_in_changes_between_members_as_percent_of_their_mean_size": 9.6}, "PBEsol against HSE06": {"on_each_member's_sign": {"agree": 8, "disagree": 0}, "on_each_pair's_order": {"agree": 27, "disagree": 0, "too_close_to_tell": 1}, "mean_difference": 4.87, "mean_absolute_difference_as_percent_of_the_mean_size": 21.3, "mean_absolute_difference_in_changes_between_members_as_percent_of_their_mean_size": 22.0}}}]}